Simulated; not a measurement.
{"material": "C2/m Al₂O₃(100) on I-42d CuGaTe₂(103)", "family": "junctions of semiconductors and insulators", "design": {"substrate": "CuGaTe2", "film": "Al2O3 C2/m", "fit": 1}, "method": "One abrupt interface between two stoichiometric slabs in vacuum, at 0 K, with the film strained to the substrate. Indices are on the axes of each space group's standard setting. Each crystal was relaxed beforehand in r²SCAN+rVV10 in VASP. The learned potential PET-MAD ranked its faces and endings, and with D3 chose the arrangement, and but for magnetic metals and some other magnets set the film's thinning and inner displacements and each slab's far face, which DFT holds as they are. r²SCAN+rVV10 in our DFT code (PAW, 480 eV, dipole correction) relaxed up to 6 Å on each side of the interface, and the same atoms of each slab alone, for up to three pairs of endings. The values are those of the pair with the highest work of separation less the cost of its two cuts, which is the potential's less what the bare slabs gain in DFT. Band edges are those of the unstrained bulk crystals in HSE06, plus any spin–orbit shift from r²SCAN in VASP, lined up by the atoms' potentials in each slab's middle, and followed to the interface along any field there.", "check_against_measurements": {"summary": "The valence offsets were compared with published measurements on 103 pairs, whatever face was measured, and the conduction offsets on 40, many of them derived from measured gaps. They were 0.91 and 0.93 eV off (root mean square). Half of the valence offsets were within 0.38 eV, but 19 missed by over 1 eV, and the worst by 3.9 eV. Sorted afterwards, those with a face that is said to be made neutral by a partly filled plane, or with a warning of a field, did no better than predicting no change, and those with a gap of over 6 eV were about 1.2 eV off. The work and the dipole are unchecked. About a fifth of the library was added after this comparison: most of its magnets, ordered alloys and semimetals, every crystal of over 24 atoms, and those with Pr, Nd or a noble gas.", "properties": {"valence offset": {"bar": "missed, with a mean error in a change of 0.92 eV, against a bar of 0.35 and 1.76 for predicting no change", "least_change_taken_as_resolved": "0.95 eV"}, "conduction offset": {"bar": "missed, with a mean error in a change of 0.70 eV, against a bar of 0.35 and 1.42 for predicting no change", "least_change_taken_as_resolved": "0.95 eV"}}}, "known_limit": "Our DFT code often warns that a k-mesh, which is shifted off Γ, lacks the crystal's symmetry. For 107 bulk crystals with that warning, the HSE06 gaps were within 0.1 eV of VASP's. Its effect on the slabs is untested.", "warnings": ["Nothing tests how far the two crystals would react in time, or whether this interface could be grown. Other faces, endings or oxygen contents can give very different values."], "caution": "Some of these results are doubtful; see the notes after them.", "substrate": {"formula": "CuGaTe2", "space_group": "I-42d", "lattice_lengths_A": [6.003, 6.003, 11.971], "face": "(103)", "cells_in_the_ending": 1, "outer_planes_before_relaxing": "Cu, Te at 0.4 Å, Cu at 0.8 Å, Te at 1.3 Å", "on_the_relaxed_bare_face": "each element's outermost atom lies at a depth of 0.0 Å for Te, 0.9 Å for Cu and 2.0 Å for Ga", "hse06_gap_eV": 1.2, "r2scan_rvv10_gap_without_spin_orbit_coupling_eV": 0.78, "spin_orbit_coupling_included": true, "bare_ionisation_energy_eV": 5.08, "bare_electron_affinity_eV": 3.88}, "film": {"formula": "Al2O3", "space_group": "C2/m", "lattice_lengths_A": [11.754, 2.903, 5.61], "face": "(100)", "cells_in_the_ending": 1, "outer_planes_before_relaxing": "AlO₂, Al at 0.9 Å, O₂ at 2.0 Å", "on_the_relaxed_bare_face": "each element's outermost atom lies at a depth of 0.0 Å for O and 0.2 Å for Al", "note": "The lattice lengths are the unstrained crystal's, and the bare levels the strained film's.", "hse06_gap_eV": 6.64, "r2scan_rvv10_gap_without_spin_orbit_coupling_eV": 5.57, "spin_orbit_coupling_included": false, "bare_ionisation_energy_eV": 7.87, "bare_electron_affinity_eV": 1.24}, "fit": "4 cells of Al₂O₃(100) on 1 of CuGaTe₂(103), with [010] along [010], in 64.9 Å² and 216 atoms; the film is strained by +3.4% and −3.6% in the plane and +0.6% along its normal", "values": {"valence_offset_eV": -3.13, "conduction_offset_eV": 2.31, "work_of_separation_J_per_m2": 0.31, "shortest_distance_across_A": 2.03, "interface_dipole_eV": -0.34, "alignment": "straddling (type I), with the lower conduction edge in CuGaTe₂ and the higher valence edge in CuGaTe₂"}, "standard_errors": {}, "definitions": {"valence_offset_eV": "The film's valence edge less the substrate's.", "conduction_offset_eV": "The film's conduction edge less the substrate's.", "work_of_separation_J_per_m2": "The energy to part the interface into two relaxed slabs, with the film still strained.", "shortest_distance_across_A": "The shortest distance between an atom of the substrate and one of the film.", "interface_dipole_eV": "How far joining raises the film's levels against the substrate's, from where a common vacuum level puts them."}, "search": ["the learned potential PET-MAD, with D3's dispersion, relaxed 32 placings of 2 pairs of endings, and has a work of separation of 0.34 J/m² for this one", "CuGaTe₂ ends, before relaxing and in one cell of its face, in Cu, Te at 0.4 Å, Cu at 0.8 Å, Te at 1.3 Å", "Al₂O₃ ends, before relaxing and in one cell of its face, in AlO₂, Al at 0.9 Å, O₂ at 2.0 Å"], "other_endings": ["in the same DFT with CuGaTe₂ ending in Te, Ga at 0.4 Å, Te at 0.8 Å, Ga at 1.2 Å, which ranks 0.07 J/m² behind: valence offset −2.23 eV, conduction offset +3.20 eV, dipole +0.34 eV and work of separation 0.24 J/m², with a bare ionisation energy of 5.30 eV for CuGaTe₂ and Al–Te nearest across (its joined cell's furthest atom, of Ga, moved 0.68 Å)"], "bonding": "shortest distance across 2.03 Å (O–Cu, the film's atom first); contacts within 1.17 times their covalent radii and 0.7 Å of both atoms' shortest: O–Cu 1.5 per nm² at 2.03 Å, Al–Te 1.5 per nm² at 2.88 Å", "structure": {"cell_A": [[6.003, 0.0, 0.0], [-3.002, 10.812, 0.0], [0.0, 0.0, 60.48]], "symbols": "Te Ga Te Ga Te Cu Te Cu Te Ga Te Ga Te Cu Te Cu Te Ga Te Ga Te Cu Te Cu Te Ga Te Ga Te Cu Te Cu Te Ga Te Ga Te Cu Te Cu Te Ga Te Ga Te Cu Te Cu Te Ga Te Ga Te Cu Te Cu O O Al Al O O Al Al O O O O Al Al O O Al Al O O O O Al Al O O Al Al O O O O Al Al O O Al Al O O O O Al Al O O Al Al O O O O Al Al O O Al Al O O O O Al Al O O Al Al O O O O Al Al O O Al Al O O O O Al Al O O Al Al O O O O Al Al O O Al Al O O O O Al Al O O Al Al O O O O Al Al O O Al Al O O O O Al Al O O Al Al O O O O Al Al O O Al Al O O O O Al Al O O Al Al O O O O Al Al O O Al Al O O", "substrate_atoms": 56, "positions_from_the_learned_potential_A": [[-1.65, 6.22, 7.08], [-0.5, 4.37, 8.22], [4.42, 2.01, 7.91], [5.61, 0.08, 9.14], [1.43, 8.63, 8.82], [3.09, 6.65, 9.26], [1.58, 4.57, 9.79], [3.08, 2.48, 10.09], [1.61, 0.45, 10.72], [0.02, 9.02, 11.01], [-1.59, 7.0, 11.45], [0.02, 4.95, 11.88], [4.5, 2.82, 12.23], [-0.0, 0.78, 12.7], [1.57, 9.52, 13.11], [3.0, 7.44, 13.53], [1.5, 5.42, 13.98], [3.0, 3.28, 14.36], [1.43, 1.21, 14.78], [-0.0, 9.94, 15.19], [-1.5, 7.8, 15.57], [-0.0, 5.78, 16.02], [4.57, 3.71, 16.44], [-0.0, 1.63, 16.85], [1.5, 10.42, 17.31], [3.0, 8.28, 17.68], [1.43, 6.21, 18.1], [3.0, 4.13, 18.52], [1.5, 1.99, 18.89], [0.0, 10.78, 19.35], [-1.43, 8.71, 19.76], [-0.0, 6.63, 20.18], [4.5, 4.61, 20.63], [-0.0, 2.47, 21.01], [4.43, 0.39, 21.42], [3.0, 9.13, 21.84], [1.5, 6.99, 22.22], [3.0, 4.97, 22.67], [1.57, 2.89, 23.08], [3.0, 0.81, 23.5], [-1.5, 9.61, 23.95], [0.0, 7.47, 24.33], [4.43, 5.41, 24.76], [0.01, 3.33, 25.18], [4.49, 1.18, 25.51], [3.0, 9.98, 26.02], [1.6, 7.86, 26.4], [3.2, 5.85, 26.99], [1.58, 3.84, 27.23], [3.0, 1.63, 27.65], [-1.64, 10.4, 28.17], [-0.42, 8.13, 28.03], [-1.63, 6.3, 29.23], [-0.42, 4.2, 28.71], [4.53, 2.12, 29.61], [0.11, 0.21, 30.21], [4.31, 1.37, 53.4], [4.31, 4.4, 53.38], [-0.19, 5.59, 53.16], [4.31, 2.88, 52.5], [-0.19, 2.86, 51.52], [-0.19, 5.61, 51.34], [4.31, 5.58, 50.42], [-0.19, 2.96, 49.63], [4.31, 4.08, 49.58], [4.31, 1.63, 49.44], [-0.19, 2.79, 47.71], [2.81, 0.33, 47.53], [4.31, 1.45, 47.54], [-0.19, 4.23, 46.68], [4.31, 4.18, 45.74], [4.31, 1.59, 45.68], [-0.19, 1.55, 44.74], [4.31, 4.33, 43.88], [-0.19, 5.45, 43.88], [2.81, 2.99, 43.71], [4.31, 4.16, 41.97], [4.31, 1.7, 41.8], [-0.19, 2.82, 41.81], [4.31, 5.6, 40.94], [-0.19, 5.56, 40.01], [-0.19, 2.97, 39.94], [4.31, 2.92, 39.0], [5.81, 0.3, 38.14], [4.31, 1.42, 38.15], [4.31, 4.36, 37.97], [-0.2, 5.52, 36.24], [2.81, 3.07, 36.08], [4.31, 4.19, 36.07], [-0.21, 1.56, 35.25], [4.31, 1.52, 34.29], [4.31, 4.3, 34.17], [2.79, 4.29, 33.24], [4.25, 1.61, 32.45], [2.75, 2.77, 32.38], [2.79, 0.38, 32.27], [-1.7, 6.77, 53.4], [-1.69, 9.81, 53.38], [2.81, 0.19, 53.16], [-1.69, 8.29, 52.5], [-0.19, 8.26, 51.52], [2.81, 0.21, 51.34], [1.31, 0.18, 50.42], [-0.19, 8.37, 49.63], [-1.69, 9.48, 49.58], [-1.69, 7.04, 49.44], [-0.19, 8.19, 47.71], [2.81, 5.73, 47.53], [-1.7, 6.85, 47.54], [-0.19, 9.63, 46.68], [-1.69, 9.59, 45.74], [-1.69, 7.0, 45.68], [-0.19, 6.96, 44.74], [-1.69, 9.74, 43.88], [2.81, 0.04, 43.88], [2.81, 8.4, 43.71], [-1.69, 9.57, 41.97], [-1.69, 7.11, 41.8], [-0.19, 8.23, 41.81], [1.31, 0.19, 40.94], [2.81, 0.15, 40.01], [-0.19, 8.37, 39.94], [-1.69, 8.33, 39.0], [-0.19, 5.7, 38.14], [-1.69, 6.82, 38.15], [-1.69, 9.77, 37.97], [2.82, 0.11, 36.23], [2.81, 8.48, 36.08], [-1.69, 9.59, 36.06], [-0.2, 6.97, 35.25], [-1.69, 6.95, 34.31], [-1.68, 9.69, 34.15], [2.82, 9.64, 33.19], [-1.69, 6.95, 32.47], [2.8, 8.15, 32.27], [2.79, 5.77, 32.29], [1.31, 1.37, 53.4], [1.31, 4.4, 53.38], [2.81, 5.59, 53.16], [1.31, 2.88, 52.5], [2.81, 2.86, 51.52], [2.81, 5.61, 51.34], [1.31, 5.58, 50.42], [2.81, 2.96, 49.63], [1.31, 4.08, 49.58], [1.31, 1.63, 49.44], [2.81, 2.79, 47.71], [5.81, 0.33, 47.53], [1.31, 1.45, 47.54], [2.81, 4.23, 46.68], [1.31, 4.18, 45.74], [1.31, 1.59, 45.68], [2.81, 1.55, 44.74], [1.31, 4.33, 43.88], [2.81, 5.45, 43.88], [-0.19, 2.99, 43.71], [1.31, 4.16, 41.97], [1.31, 1.7, 41.8], [2.81, 2.82, 41.81], [1.31, 5.6, 40.94], [2.81, 5.56, 40.01], [2.81, 2.97, 39.94], [1.31, 2.92, 39.0], [2.81, 0.3, 38.14], [1.31, 1.42, 38.15], [1.31, 4.36, 37.97], [2.81, 5.52, 36.24], [-0.2, 3.07, 36.09], [1.3, 4.18, 36.07], [2.82, 1.56, 35.24], [1.3, 1.51, 34.35], [1.29, 4.31, 34.2], [-0.19, 4.27, 33.22], [1.33, 1.58, 32.55], [-0.18, 2.72, 32.38], [5.87, 0.3, 32.19], [1.31, 6.77, 53.4], [1.31, 9.81, 53.38], [5.81, 0.19, 53.16], [1.31, 8.29, 52.5], [2.81, 8.26, 51.52], [5.81, 0.21, 51.34], [4.31, 0.18, 50.42], [2.81, 8.37, 49.63], [1.31, 9.48, 49.58], [1.31, 7.04, 49.44], [2.81, 8.19, 47.71], [-0.19, 5.73, 47.53], [1.31, 6.85, 47.54], [2.81, 9.63, 46.68], [1.31, 9.59, 45.74], [1.31, 7.0, 45.68], [2.81, 6.96, 44.74], [1.31, 9.74, 43.88], [5.81, 0.04, 43.88], [-0.19, 8.4, 43.71], [1.31, 9.57, 41.97], [1.31, 7.11, 41.8], [2.81, 8.23, 41.81], [4.31, 0.19, 40.94], [5.81, 0.15, 40.01], [2.81, 8.37, 39.94], [1.31, 8.33, 39.0], [2.81, 5.7, 38.14], [1.31, 6.82, 38.15], [1.31, 9.77, 37.97], [5.8, 0.11, 36.23], [-0.19, 8.48, 36.08], [1.31, 9.59, 36.06], [2.82, 6.97, 35.25], [1.31, 6.95, 34.33], [1.32, 9.7, 34.14], [-0.18, 9.67, 33.17], [1.31, 6.95, 32.52], [-0.18, 8.15, 32.28], [-0.18, 5.76, 32.3]], "relaxed_positions_A": [[-1.65, 6.22, 7.08], [-0.5, 4.37, 8.22], [4.42, 2.01, 7.91], [5.61, 0.08, 9.14], [1.43, 8.63, 8.82], [3.09, 6.65, 9.26], [1.58, 4.57, 9.79], [3.08, 2.48, 10.09], [1.61, 0.45, 10.72], [0.02, 9.02, 11.01], [-1.59, 7.0, 11.45], [0.02, 4.95, 11.88], [4.5, 2.82, 12.23], [0.0, 0.78, 12.7], [1.57, 9.52, 13.11], [3.0, 7.44, 13.53], [1.5, 5.42, 13.98], [3.0, 3.28, 14.36], [1.43, 1.21, 14.78], [0.0, 9.94, 15.19], [-1.5, 7.8, 15.57], [0.0, 5.78, 16.02], [4.57, 3.71, 16.44], [0.0, 1.63, 16.85], [1.5, 10.42, 17.31], [3.0, 8.28, 17.68], [1.43, 6.21, 18.1], [3.0, 4.13, 18.52], [1.5, 1.99, 18.89], [0.0, 10.78, 19.35], [-1.43, 8.71, 19.76], [0.0, 6.63, 20.18], [4.5, 4.61, 20.63], [0.0, 2.47, 21.01], [4.43, 0.39, 21.42], [3.0, 9.13, 21.84], [1.5, 6.99, 22.22], [3.0, 4.97, 22.67], [1.57, 2.89, 23.08], [3.0, 0.81, 23.5], [-1.5, 9.61, 23.95], [0.0, 7.47, 24.33], [4.43, 5.41, 24.76], [0.02, 3.33, 25.18], [4.5, 1.18, 25.51], [2.99, 9.99, 26.01], [1.61, 7.86, 26.41], [3.18, 5.84, 26.95], [1.57, 3.84, 27.25], [2.99, 1.63, 27.63], [-1.64, 10.39, 28.16], [-0.38, 8.13, 28.05], [-1.64, 6.29, 29.21], [-0.4, 4.2, 28.74], [4.51, 2.13, 29.61], [0.06, 0.22, 30.16], [4.31, 1.37, 53.4], [4.31, 4.41, 53.38], [-0.2, 5.6, 53.16], [4.31, 2.88, 52.5], [-0.19, 2.86, 51.52], [-0.2, 5.62, 51.34], [4.31, 5.59, 50.42], [-0.2, 2.97, 49.63], [4.31, 4.08, 49.59], [4.31, 1.64, 49.44], [-0.19, 2.79, 47.71], [2.81, 0.33, 47.54], [4.31, 1.45, 47.54], [-0.19, 4.23, 46.68], [4.31, 4.19, 45.74], [4.31, 1.6, 45.68], [-0.2, 1.55, 44.74], [4.31, 4.34, 43.88], [-0.19, 5.45, 43.88], [2.81, 2.99, 43.71], [4.31, 4.16, 41.97], [4.31, 1.7, 41.8], [-0.2, 2.82, 41.81], [4.31, 5.6, 40.95], [-0.19, 5.56, 40.01], [-0.2, 2.97, 39.94], [4.31, 2.93, 39.0], [5.81, 0.3, 38.14], [4.31, 1.42, 38.15], [4.31, 4.37, 37.98], [-0.2, 5.52, 36.24], [2.81, 3.07, 36.08], [4.3, 4.19, 36.07], [-0.21, 1.57, 35.25], [4.31, 1.52, 34.29], [4.3, 4.3, 34.18], [2.79, 4.3, 33.24], [4.25, 1.61, 32.43], [2.75, 2.78, 32.39], [2.79, 0.38, 32.28], [-1.7, 6.78, 53.4], [-1.7, 9.82, 53.38], [2.81, 0.19, 53.16], [-1.7, 8.29, 52.5], [-0.19, 8.27, 51.52], [2.81, 0.21, 51.34], [1.31, 0.18, 50.42], [-0.2, 8.37, 49.63], [-1.7, 9.49, 49.59], [-1.7, 7.04, 49.44], [-0.19, 8.2, 47.71], [2.81, 5.74, 47.54], [-1.7, 6.86, 47.54], [-0.19, 9.64, 46.68], [-1.7, 9.59, 45.74], [-1.7, 7.0, 45.68], [-0.2, 6.96, 44.74], [-1.7, 9.74, 43.88], [2.81, 0.05, 43.88], [2.81, 8.4, 43.71], [-1.7, 9.57, 41.97], [-1.7, 7.11, 41.8], [-0.2, 8.23, 41.81], [1.31, 0.2, 40.95], [2.81, 0.16, 40.01], [-0.2, 8.38, 39.94], [-1.7, 8.33, 39.0], [-0.19, 5.71, 38.14], [-1.7, 6.83, 38.15], [-1.7, 9.77, 37.98], [2.81, 0.11, 36.23], [2.81, 8.48, 36.08], [-1.69, 9.59, 36.05], [-0.2, 6.97, 35.24], [-1.7, 6.95, 34.3], [-1.69, 9.69, 34.15], [2.82, 9.65, 33.19], [-1.69, 6.95, 32.46], [2.8, 8.15, 32.27], [2.79, 5.77, 32.3], [1.3, 1.37, 53.4], [1.31, 4.41, 53.38], [2.81, 5.6, 53.16], [1.31, 2.88, 52.5], [2.81, 2.86, 51.52], [2.81, 5.62, 51.34], [1.31, 5.59, 50.42], [2.81, 2.97, 49.63], [1.31, 4.08, 49.59], [1.31, 1.64, 49.44], [2.81, 2.79, 47.71], [5.81, 0.33, 47.54], [1.3, 1.45, 47.54], [2.81, 4.23, 46.68], [1.31, 4.19, 45.74], [1.31, 1.6, 45.68], [2.81, 1.55, 44.74], [1.31, 4.34, 43.88], [2.81, 5.45, 43.88], [-0.19, 2.99, 43.71], [1.31, 4.16, 41.97], [1.31, 1.7, 41.8], [2.81, 2.82, 41.81], [1.31, 5.6, 40.95], [2.81, 5.56, 40.01], [2.81, 2.97, 39.94], [1.31, 2.93, 39.0], [2.81, 0.3, 38.14], [1.31, 1.42, 38.15], [1.31, 4.37, 37.98], [2.81, 5.52, 36.24], [-0.2, 3.07, 36.09], [1.3, 4.18, 36.07], [2.82, 1.56, 35.23], [1.29, 1.51, 34.35], [1.29, 4.31, 34.2], [-0.19, 4.27, 33.22], [1.33, 1.58, 32.55], [-0.17, 2.73, 32.39], [5.87, 0.31, 32.18], [1.3, 6.78, 53.4], [1.31, 9.82, 53.38], [5.81, 0.19, 53.16], [1.31, 8.29, 52.5], [2.81, 8.27, 51.52], [5.81, 0.21, 51.34], [4.31, 0.18, 50.42], [2.81, 8.37, 49.63], [1.31, 9.49, 49.59], [1.31, 7.04, 49.44], [2.81, 8.2, 47.71], [-0.2, 5.74, 47.54], [1.3, 6.86, 47.54], [2.81, 9.64, 46.68], [1.31, 9.59, 45.74], [1.31, 7.0, 45.68], [2.81, 6.96, 44.74], [1.31, 9.74, 43.88], [5.81, 0.05, 43.88], [-0.19, 8.4, 43.71], [1.31, 9.57, 41.97], [1.31, 7.11, 41.8], [2.81, 8.23, 41.81], [4.31, 0.2, 40.95], [5.81, 0.16, 40.01], [2.81, 8.38, 39.94], [1.31, 8.33, 39.0], [2.81, 5.71, 38.14], [1.31, 6.83, 38.15], [1.31, 9.77, 37.98], [5.8, 0.11, 36.24], [-0.19, 8.48, 36.08], [1.31, 9.59, 36.05], [2.82, 6.97, 35.24], [1.31, 6.96, 34.33], [1.32, 9.7, 34.14], [-0.19, 9.67, 33.17], [1.31, 6.96, 32.51], [-0.18, 8.16, 32.28], [-0.18, 5.76, 32.3]], "largest_force_eV_per_A": 0.076}, "notes_on_the_results": {"warnings": ["Alone, the slab of CuGaTe₂ has rearranged, moving an atom of Cu by 1.4 Å. Its bare levels are that slab's, and the work is measured against it."]}, "run_times": ["structure search with the learned potential PET-MAD and D3 (216 atoms): 658 s on 16 vCPUs (AMD EPYC).", "r²SCAN+rVV10 potentials and edges of a bulk crystal in our DFT code, 2 runs (8 to 10 atoms): 5 to 8 s each on 16 vCPUs (AMD EPYC, Intel Xeon).", "HSE06 band edges of a bulk crystal in our DFT code, 2 runs (8 to 10 atoms): 24 to 27 s each on 16 vCPUs (Intel Xeon).", "r²SCAN+rVV10 relaxation of a slab in our DFT code, 5 runs (56 to 216 atoms): 115 to 986 s each on 16 vCPUs (AMD EPYC, Intel Xeon).", "r²SCAN+rVV10 single point of a slab in our DFT code, 5 runs (56 to 216 atoms): 47 to 371 s each on 16 vCPUs (AMD EPYC, Intel Xeon)."]}